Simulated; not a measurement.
{"series": "Paramagnetic defects on a site of Ti in tetragonal SrTiO₃, at the charge +1", "what_changes": "what is there (a small v is a vacancy)", "about": "These values are gathered from the members' own records, and the series may have further members that aren't given here. A pair of members is compared in the methods that have both. The methods disagree on it if two put it in opposite orders, each by more than any stated margin, and it's otherwise too close to tell if one is within that margin. Signs are counted likewise. A percentage is null where the mean size is within the margin. Agreement between methods doesn't show that they're right.", "quantities": [{"quantity": "the principal hyperfine coupling of ¹⁷O, for the shell and along the axis where it's largest in HSE06, in MHz", "methods_and_checks": ["These are calculated by DFT in VASP, in HSE06, a dielectric-dependent PBE0, r²SCAN and PBEsol, all at HSE06's static structure, with no spin–orbit coupling. Even in the hybrids, a small isotropic part can be off by tens of per cent or more for that reason, as each record's tests on radicals show. Each cell has one k-point. For the same spin density a coupling goes as 1/S. Against measured couplings, HSE06's median error in size was 7% for nuclei other than transition-metal guests' own, which passed our check, and 39% for those, which missed it: d³ and d⁵ ions were too small, and the d⁷ and d⁸ ions of Co, Ni and Cu too large."], "members": [{"member": "Al_Ti, S = 1", "note": "its own record has a further note", "HSE06": -123.0, "DD-PBE0": -111.0, "r²SCAN": -119.0, "PBEsol": -74.8}, {"member": "Co_Ti, S = 1", "note": "its own record has a further note; perhaps not the lowest state", "HSE06": -29.6, "DD-PBE0": -27.6, "PBEsol": -22.4}, {"member": "Cr_Ti, S = 1/2", "note": "its own record has a further note; a core term was replaced from the other methods", "HSE06": -30.2, "DD-PBE0": -29.6, "r²SCAN": -32.0, "PBEsol": -27.0}, {"member": "Ir_Ti, S = 1", "note": "its own record has a further note; the PAW file's error in its metal's a is large", "HSE06": -22.2, "DD-PBE0": -19.9, "r²SCAN": -27.7, "PBEsol": -15.0}, {"member": "Mo_Ti, S = 1/2", "note": "its own record has a further note", "HSE06": -19.4, "DD-PBE0": -17.4, "r²SCAN": -19.2, "PBEsol": -11.2}, {"member": "Os_Ti, S = 3/2", "note": "its own record has a further note; the PAW file's error in its metal's a is large", "HSE06": -8.38, "DD-PBE0": -7.66, "r²SCAN": -11.4, "PBEsol": -5.87}, {"member": "Pt_Ti, S = 1/2", "note": "its own record has a further note; the PAW file's error in its metal's a is large", "HSE06": -59.4, "DD-PBE0": -55.8, "r²SCAN": -61.1, "PBEsol": -46.0}, {"member": "Re_Ti, S = 1", "note": "its own record has a further note", "HSE06": -14.6, "DD-PBE0": -13.9, "r²SCAN": -16.4, "PBEsol": -11.1}, {"member": "Rh_Ti, S = 1", "note": "its own record has a further note", "HSE06": -26.9, "DD-PBE0": -24.0, "PBEsol": -17.8}, {"member": "Ru_Ti, S = 3/2", "note": "its own record has a further note", "HSE06": -10.2, "DD-PBE0": -9.37, "r²SCAN": -13.1, "PBEsol": -7.35}, {"member": "Tc_Ti, S = 1", "note": "its own record has a further note", "HSE06": -17.1, "DD-PBE0": -16.5, "r²SCAN": -18.8, "PBEsol": -14.2}, {"member": "W_Ti, S = 1/2", "note": "its own record has a further note; the PAW file's error in its metal's a is large", "HSE06": -8.47, "DD-PBE0": -6.7, "r²SCAN": -7.72, "PBEsol": -4.0}]}, {"quantity": "the principal hyperfine coupling of ⁸⁷Sr, for the shell and along the axis where it's largest in HSE06, in MHz", "methods_and_checks": ["These are calculated by DFT in VASP, in HSE06, a dielectric-dependent PBE0, r²SCAN and PBEsol, all at HSE06's static structure, with no spin–orbit coupling. Even in the hybrids, a small isotropic part can be off by tens of per cent or more for that reason, as each record's tests on radicals show. Each cell has one k-point. For the same spin density a coupling goes as 1/S. Against measured couplings, HSE06's median error in size was 7% for nuclei other than transition-metal guests' own, which passed our check, and 39% for those, which missed it: d³ and d⁵ ions were too small, and the d⁷ and d⁸ ions of Co, Ni and Cu too large."], "members": [{"member": "Al_Ti, S = 1", "note": "its own record has a further note", "HSE06": 4.55, "DD-PBE0": 4.12, "r²SCAN": 4.65, "PBEsol": 2.68}, {"member": "Co_Ti, S = 1", "note": "its own record has a further note; perhaps not the lowest state", "HSE06": -1.41, "DD-PBE0": -1.45, "r²SCAN": -1.85, "PBEsol": -1.61}, {"member": "Cr_Ti, S = 1/2", "note": "its own record has a further note; a core term was replaced from the other methods", "HSE06": -0.58, "DD-PBE0": -0.68, "r²SCAN": -0.95, "PBEsol": -0.93}, {"member": "Ir_Ti, S = 1", "note": "its own record has a further note; the PAW file's error in its metal's a is large", "HSE06": -1.01, "DD-PBE0": -1.16, "r²SCAN": -1.48, "PBEsol": -1.49}, {"member": "Pt_Ti, S = 1/2", "note": "its own record has a further note; the PAW file's error in its metal's a is large", "HSE06": -1.61, "DD-PBE0": -1.72, "r²SCAN": -1.87, "PBEsol": -1.58}, {"member": "Rh_Ti, S = 1", "note": "its own record has a further note", "HSE06": -1.31, "DD-PBE0": -1.51, "r²SCAN": -1.86, "PBEsol": -1.77}, {"member": "Ru_Ti, S = 3/2", "note": "its own record has a further note", "HSE06": -0.7, "DD-PBE0": -0.82, "r²SCAN": -1.04, "PBEsol": -1.1}], "agreement": {"margin": 1.0, "all methods": {"on_each_member's_sign": {"agree": 5, "disagree": 0, "too_close_to_tell": 2}, "on_each_pair's_order": {"agree": 6, "disagree": 0, "too_close_to_tell": 15}}, "DD-PBE0 against HSE06": {"on_each_member's_sign": {"agree": 5, "disagree": 0, "too_close_to_tell": 2}, "on_each_pair's_order": {"agree": 7, "disagree": 0, "too_close_to_tell": 14}, "mean_difference": -0.164, "mean_absolute_difference_as_percent_of_the_mean_size": 10.3, "mean_absolute_difference_in_changes_between_members_as_percent_of_their_mean_size": 6.8}, "r²SCAN against HSE06": {"on_each_member's_sign": {"agree": 5, "disagree": 0, "too_close_to_tell": 2}, "on_each_pair's_order": {"agree": 6, "disagree": 0, "too_close_to_tell": 15}, "mean_difference": -0.333, "mean_absolute_difference_as_percent_of_the_mean_size": 22.6, "mean_absolute_difference_in_changes_between_members_as_percent_of_their_mean_size": 11.9}, "PBEsol against HSE06": {"on_each_member's_sign": {"agree": 5, "disagree": 0, "too_close_to_tell": 2}, "on_each_pair's_order": {"agree": 6, "disagree": 0, "too_close_to_tell": 15}, "mean_difference": -0.533, "mean_absolute_difference_as_percent_of_the_mean_size": 33.9, "mean_absolute_difference_in_changes_between_members_as_percent_of_their_mean_size": 30.7}}}, {"quantity": "the principal hyperfine coupling of ⁴⁷Ti, for the shell and along the axis where it's largest in HSE06, in MHz", "methods_and_checks": ["These are calculated by DFT in VASP, in HSE06, a dielectric-dependent PBE0, r²SCAN and PBEsol, all at HSE06's static structure, with no spin–orbit coupling. Even in the hybrids, a small isotropic part can be off by tens of per cent or more for that reason, as each record's tests on radicals show. Each cell has one k-point. For the same spin density a coupling goes as 1/S. Against measured couplings, HSE06's median error in size was 7% for nuclei other than transition-metal guests' own, which passed our check, and 39% for those, which missed it: d³ and d⁵ ions were too small, and the d⁷ and d⁸ ions of Co, Ni and Cu too large."], "members": [{"member": "Al_Ti, S = 1", "note": "its own record has a further note", "HSE06": 1.28, "DD-PBE0": 1.16, "r²SCAN": 1.57, "PBEsol": 0.86}, {"member": "Co_Ti, S = 1", "note": "its own record has a further note; perhaps not the lowest state", "HSE06": 1.0, "DD-PBE0": 0.66, "r²SCAN": 0.47, "PBEsol": 0.22}, {"member": "Cr_Ti, S = 1/2", "note": "its own record has a further note; a core term was replaced from the other methods", "HSE06": 0.72, "DD-PBE0": 0.68, "r²SCAN": 0.55, "PBEsol": 0.72}, {"member": "Ir_Ti, S = 1", "note": "its own record has a further note; the PAW file's error in its metal's a is large", "HSE06": 0.61, "DD-PBE0": 0.58, "r²SCAN": 0.89, "PBEsol": 0.59}, {"member": "Mo_Ti, S = 1/2", "note": "its own record has a further note", "HSE06": 2.42, "DD-PBE0": 2.99, "r²SCAN": 2.76, "PBEsol": 4.96}, {"member": "Os_Ti, S = 3/2", "note": "its own record has a further note; the PAW file's error in its metal's a is large", "HSE06": 0.7, "DD-PBE0": 0.73, "r²SCAN": 0.76, "PBEsol": 0.91}, {"member": "Pt_Ti, S = 1/2", "note": "its own record has a further note; the PAW file's error in its metal's a is large", "HSE06": 0.72, "DD-PBE0": 0.68, "r²SCAN": 1.02, "PBEsol": 0.6}, {"member": "Re_Ti, S = 1", "note": "its own record has a further note", "HSE06": 1.64, "DD-PBE0": 1.84, "r²SCAN": 1.39, "PBEsol": 2.52}, {"member": "Rh_Ti, S = 1", "note": "its own record has a further note", "HSE06": 0.58, "DD-PBE0": 0.54, "r²SCAN": 0.87, "PBEsol": 0.5}, {"member": "Ru_Ti, S = 3/2", "note": "its own record has a further note", "HSE06": 0.56, "DD-PBE0": 0.56, "r²SCAN": 0.68, "PBEsol": 0.64}, {"member": "Tc_Ti, S = 1", "note": "its own record has a further note", "HSE06": 1.06, "DD-PBE0": 1.14, "r²SCAN": 1.01, "PBEsol": 1.62}, {"member": "W_Ti, S = 1/2", "note": "its own record has a further note; the PAW file's error in its metal's a is large", "HSE06": 7.17, "DD-PBE0": 7.94, "r²SCAN": 5.56, "PBEsol": 7.05}], "agreement": {"margin": 1.0, "all methods": {"on_each_member's_sign": {"agree": 4, "disagree": 0, "too_close_to_tell": 8}, "on_each_pair's_order": {"agree": 20, "disagree": 0, "too_close_to_tell": 46}}, "DD-PBE0 against HSE06": {"on_each_member's_sign": {"agree": 5, "disagree": 0, "too_close_to_tell": 7}, "on_each_pair's_order": {"agree": 23, "disagree": 0, "too_close_to_tell": 43}, "mean_difference": 0.0867, "mean_absolute_difference_as_percent_of_the_mean_size": 12.2, "mean_absolute_difference_in_changes_between_members_as_percent_of_their_mean_size": 20.8}, "r²SCAN against HSE06": {"on_each_member's_sign": {"agree": 5, "disagree": 0, "too_close_to_tell": 7}, "on_each_pair's_order": {"agree": 20, "disagree": 0, "too_close_to_tell": 46}, "mean_difference": -0.0775, "mean_absolute_difference_as_percent_of_the_mean_size": 23.2, "mean_absolute_difference_in_changes_between_members_as_percent_of_their_mean_size": 35.8}, "PBEsol against HSE06": {"on_each_member's_sign": {"agree": 4, "disagree": 0, "too_close_to_tell": 8}, "on_each_pair's_order": {"agree": 23, "disagree": 0, "too_close_to_tell": 43}, "mean_difference": 0.228, "mean_absolute_difference_as_percent_of_the_mean_size": 31.5, "mean_absolute_difference_in_changes_between_members_as_percent_of_their_mean_size": 54.8}}}]}